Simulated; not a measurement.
{"formula": "Cs3SiTe3", "space_group": "C2/m", "property": "effective masses", "method": {"name": "r²SCAN+rVV10 without spin–orbit coupling or phonons, as the bare bands' conductivity masses, averaged over each edge's carriers at 300 K", "program": "Our DFT code and BoltzTraP2 26.3.1", "known_error": "In our tests against HSE06 with spin–orbit coupling, r²SCAN's mean masses were 8% off for the electrons of 12 semiconductors and 13% off for the holes of nine, which were mostly too light."}, "notes": ["A carrier's mass is the harmonic mean over directions.", "The distance to the next band is the least at one k-point, among the states within 0.1 eV of the edge.", "Spin–orbit coupling on its heavy atoms can change the masses markedly.", "Coordinates of k are in the reciprocal axes of the conventional cell.", "The remaining notes are on the crystal's structure and ground state.", "Only estimates put some other structures of this formula higher, so one may still be lower. They rest partly on a stored DFT result in VASP's r²SCAN+rVV10, shifted by a fit to the scale of our DFT code's r²SCAN+rVV10, and partly on a structure that a learned potential relaxed, and DFT didn't.", "The gap in r²SCAN+rVV10 is typically 20 to 30% too narrow, by our tests."], "structure": {"cell": {"a": 10.192, "b": 14.688, "c": 9.303, "beta": 115.67}, "sites": [["Cs", "4e", 0.25, 0.25, 0], ["Cs", "4h", 0, 0.1664, 0.5], ["Cs", "4i", 0.2779, 0, 0.3234], ["Si", "4i", 0.3988, 0, 0.867], ["Te", "4i", 0.1531, 0, 0.8754], ["Te", "8j", 0.089, 0.3601, 0.2854]], "relaxed_in": "r²SCAN+rVV10", "starting_structure": "a guess, made by putting other elements into another crystal's structure, and relaxing or resizing it with learned potentials"}, "values": {"electron_mass_mₑ": 0.62, "electron_masses_by_direction_mₑ": {"at 8° from c": 0.51, "along b": 0.58, "at 8° from the normal to the bc plane": 0.89}, "electron_density_of_states_mass_mₑ": 0.97, "effective_density_of_conduction_states_at_300_K_per_cm3": 2.4e+19, "conduction_bottom_at": "near k = (0.35, 0, 0.31)", "distance_to_the_next_conduction_band_eV": 0.45, "hole_mass_mₑ": 1.1, "hole_masses_by_direction_mₑ": {"at 6° from [10−1]": 0.81, "along b": 0.95, "at 12° from [101]": 1.8}, "hole_density_of_states_mass_mₑ": 0.99, "effective_density_of_valence_states_at_300_K_per_cm3": 2.5e+19, "valence_top_at": "zone-boundary point k = (0, 1, 0)", "distance_to_the_next_valence_band_eV": 0.08}, "ground_state": {"method": "r²SCAN+rVV10", "program": "our DFT code", "energy_above_hull_meV_per_atom": 0, "magnetic_order": "none"}, "run_times": {"this_property": ["Our DFT code, r²SCAN+rVV10 single point with band energies, 5 runs (14 atoms, 16 k-points): from 6 s (bands at 30 k-points) to 57 s (bands at 320 k-points) on 16 vCPUs, summing to 2.2 min.", "Our DFT code, r²SCAN+rVV10 single point with band energies (14 atoms, 16 k-points, bands at 1 k-point): 19 s on 4 vCPUs (Intel Xeon).", "BoltzTraP2, band interpolation and Boltzmann transport (14 atoms, 7 bands, 461 irreducible k-points): 3 s on 4 vCPUs (Intel Xeon).", "Together these used 37 vCPU-minutes."]}}